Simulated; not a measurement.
{"formula": "Fr2HgF5", "space_group": "P4/mmm", "property": "relaxed structure and formation energy", "method": {"name": "r²SCAN", "program": "dft", "known_error": "On oxides and halides in our tests, it missed measured formation enthalpies by 0.07 eV per atom and volumes by 1% on average."}, "notes": ["A learned potential took the relaxation's first steps, and DFT finished it. No distortion of lower symmetry was looked for, except any that an order of spins or orbitals brings, so the crystal may be unstable against one.", "The values with spin–orbit coupling rest on a further run, with no atom moved and the spins started along c. All the others leave it out.", "The hull is built from a list of measured and predicted phases of these elements, in the same method. Most of those were relaxed by a learned potential and then loosely by DFT, which in a few left the potential's cell as it was.", "A label such as F1 counts that element's sites, in the structure's order.", "The formation energy is relative to bcc Fr (a calculated form, as the solid has never been made), solid Hg and F₂ molecules.", "Our list of phases has no other structure of this formula, so none was compared.", "Nearly all the compounds of Fr from which the hull is built are copies of like elements' compounds, so a missing competing phase is likelier than usual.", "Francium has no stable isotope, so this crystal is radioactive.", "Its gap is called direct or indirect in the zone of the magnetic cell, which is twice as large as the crystal's primitive cell and folds its bands.", "r²SCAN can choose the wrong magnetic order, or give one to a crystal that really has none."], "caution": "Some of these results are doubtful; see the notes after them.", "values": {"formation_energy_eV_per_atom": -2.159, "energy_above_hull_meV_per_atom": 0, "band_gap_eV": 0.47, "gap_is_direct": true, "least_direct_gap_eV": 0.47, "density_g_per_cm3": 6.23, "volume_Å3_per_atom": 24.71, "magnetic_order": "antiferromagnetic", "kind_of_order_is_decided_in_this_method": true, "net_moment_μB_per_formula_unit": 0.0, "formation_energy_with_spin_orbit_eV_per_atom": -2.165, "band_gap_with_spin_orbit_eV": 0.47, "dimensions_of_bonding": 3, "is_polar": false, "nearest_neighbours_Å": {"Hg–F": 2.09, "Fr–F": 3.25}, "neighbours": {"Fr": "10 F (2 at 3.25 and 8 at 3.29 Å)", "Hg": "6 F (4 at 2.09 and 2 at 2.34 Å)", "F1": "2 Hg at 2.34 Å (180° apart) and 4 Fr at 3.25 Å", "F2": "1 Hg at 2.09 Å and 4 Fr at 3.29 Å"}, "lowest_mixture_of_other_formulas": [{"formula": "Fr2HgF6", "space_group": "Fm-3m", "share_of_atoms": 0.562, "formation_energy_eV_per_atom": -1.982, "structure_is_by_analogy": true}, {"formula": "Fr2HgF4", "space_group": "I4/mmm", "share_of_atoms": 0.438, "formation_energy_eV_per_atom": -2.364, "structure_is_by_analogy": true}], "energy_above_that_mixture_meV_per_atom": -10}, "structure": {"cell": {"a": 6.494, "c": 4.689}, "sites": [["Fr", "2e", 0, 0.5, 0.5], ["Hg", "1a", 0, 0, 0], ["F", "1b", 0, 0, 0.5], ["F", "4j", 0.2278, 0.2278, 0]], "relaxed_in": "r²SCAN", "before_relaxation": {"source": "a guess, made by putting other elements into another crystal's structure, with its cell estimated from like compounds, by learned potentials and a fit to DFT's volumes", "space_group": "P4/mmm", "cell": {"a": 6.593, "c": 4.554}, "sites": [["Fr", "2e", 0, 0.5, 0.5], ["Hg", "1a", 0, 0, 0], ["F", "1b", 0, 0, 0.5], ["F", "4j", 0.2329, 0.2329, 0]]}}, "notes_on_the_results": {"notes": ["Through its 6 F, Hg shares corners with 2 Hg (Hg–F–Hg 180°). That count leaves out Fr.", "The relaxed crystal is itself among the listed phases, one built by analogy with a form of Cs₂HgF₅.", "Spin–orbit coupling changes the gap by at most a third, and on average narrows the direct gaps by under a third of the least one, so the bands are taken not to be inverted by it.", "In r²SCAN, a gap as narrow as this crystal's is often half the real one, or less."]}, "run_times": {"relaxation_and_ground_state": ["The learned potential PET-MAD, first guess at the structure, which DFT may not use (8 atoms): 11 s on 4 vCPUs (AMD EPYC).", "r²SCAN single point, 14 runs: from 4 s (8 atoms, 96 k-points, light settings) to 30 s (8 atoms, 192 k-points, spin-polarised) on 4 vCPUs, summing to 3.7 min.", "r²SCAN relaxation (8 atoms, 192 k-points, spin-polarised, 7 steps): 35 s on 16 vCPUs (AMD EPYC).", "r²SCAN single point with band energies, 2 runs (16 atoms, 96 k-points, spin-polarised): 19 s (bands at 4 k-points) and 61 s (bands at 59 k-points) on 16 vCPUs.", "r²SCAN single point with band energies (16 atoms, 3×3×3 k-mesh, bands at 8 k-points, spin-polarised): 19 s on 4 vCPUs (AMD EPYC).", "r²SCAN+SOC single point with band energies, 2 runs (16 atoms, 3×3×3 k-mesh): 77 s (bands at 8 k-points) and 8.4 min (with a search for the band edges over many further k-points) on 16 vCPUs (Intel Xeon).", "Together these used 3.4 vCPU-hours."]}}